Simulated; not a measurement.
{"material": "F-43m SiC(111)B on P6₃/mmc MoTe₂(0001)", "family": "junctions of semiconductors and insulators", "design": {"substrate": "MoTe2", "film": "SiC", "fit": 1}, "method": "One abrupt interface between two stoichiometric slabs in vacuum, at 0 K, with the film strained to the substrate. Indices are on the axes of each space group's standard setting. Each crystal was relaxed beforehand in r²SCAN+rVV10 in VASP. The learned potential PET-MAD ranked its faces and endings, and with D3 chose the arrangement, and but for magnetic metals and some other magnets set the film's thinning and inner displacements and each slab's far face, which DFT holds as they are. r²SCAN+rVV10 in our DFT code (PAW, 480 eV, dipole correction) relaxed up to 6 Å on each side of the interface, and the same atoms of each slab alone, for up to three pairs of endings. The values are those of the pair with the highest work of separation less the cost of its two cuts, which is the potential's less what the bare slabs gain in DFT. Band edges are those of the unstrained bulk crystals in HSE06, plus any spin–orbit shift from r²SCAN in VASP, lined up by the atoms' potentials in each slab's middle, and followed to the interface along any field there.", "check_against_measurements": {"summary": "The valence offsets were compared with published measurements on 103 pairs, whatever face was measured, and the conduction offsets on 40, many of them derived from measured gaps. They were 0.91 and 0.93 eV off (root mean square). Half of the valence offsets were within 0.38 eV, but 19 missed by over 1 eV, and the worst by 3.9 eV. Sorted afterwards, those with a face that is said to be made neutral by a partly filled plane, or with a warning of a field, did no better than predicting no change, and those with a gap of over 6 eV were about 1.2 eV off. The work and the dipole are unchecked. About a fifth of the library was added after this comparison: most of its magnets, ordered alloys and semimetals, every crystal of over 24 atoms, and those with Pr, Nd or a noble gas.", "properties": {"valence offset": {"bar": "missed, with a mean error in a change of 0.92 eV, against a bar of 0.35 and 1.76 for predicting no change", "least_change_taken_as_resolved": "0.95 eV"}, "conduction offset": {"bar": "missed, with a mean error in a change of 0.70 eV, against a bar of 0.35 and 1.42 for predicting no change", "least_change_taken_as_resolved": "0.95 eV"}}}, "known_limit": "Our DFT code often warns that a k-mesh, which is shifted off Γ, lacks the crystal's symmetry. For 107 bulk crystals with that warning, the HSE06 gaps were within 0.1 eV of VASP's. Its effect on the slabs is untested.", "warnings": ["Nothing tests how far the two crystals would react in time, or whether this interface could be grown. Other faces, endings or oxygen contents can give very different values."], "caution": "Some of these results are doubtful; see the notes after them.", "substrate": {"formula": "MoTe2", "space_group": "P6_3/mmc", "lattice_lengths_A": [3.546, 3.546, 14.239], "face": "(0001)", "cells_in_the_ending": 1, "outer_planes_before_relaxing": "Te, Mo at 1.8 Å", "on_the_relaxed_bare_face": "each element's outermost atom lies at a depth of 0.0 Å for Te and 1.8 Å for Mo", "hse06_gap_eV": 1.21, "r2scan_rvv10_gap_without_spin_orbit_coupling_eV": 0.9, "spin_orbit_coupling_included": true, "bare_ionisation_energy_eV": 5.14, "bare_electron_affinity_eV": 3.93}, "film": {"formula": "SiC", "space_group": "F-43m", "lattice_lengths_A": [4.35, 4.35, 4.35], "face": "(111)B", "cells_in_the_ending": 4, "outer_planes_before_relaxing": "Si, C₄ at 1.9 Å, Si₄ at 2.5 Å", "on_the_relaxed_bare_face": "each element's outermost atom lies at a depth of 0.0 Å for Si and 0.9 Å for C", "note": "The lattice lengths are the unstrained crystal's, and the bare levels the strained film's.", "hse06_gap_eV": 2.22, "r2scan_rvv10_gap_without_spin_orbit_coupling_eV": 1.68, "spin_orbit_coupling_included": false, "bare_ionisation_energy_eV": 5.86, "bare_electron_affinity_eV": 3.64}, "fit": "4 cells of SiC(111)B on 3 of MoTe₂(0001), with [1-10] along [1-100], in 32.7 Å² and 108 atoms; the film is strained by −0.2% and −0.2% in the plane and +0.1% along its normal", "values": {"valence_offset_eV": -0.06, "conduction_offset_eV": 0.96, "work_of_separation_J_per_m2": 0.69, "shortest_distance_across_A": 2.64, "interface_dipole_eV": 0.66, "alignment": "between types I and II, as the two valence edges are nearly level"}, "standard_errors": {"valence_offset_eV": 0.1, "conduction_offset_eV": 0.1, "interface_dipole_eV": 0.1}, "definitions": {"valence_offset_eV": "The film's valence edge less the substrate's.", "conduction_offset_eV": "The film's conduction edge less the substrate's.", "work_of_separation_J_per_m2": "The energy to part the interface into two relaxed slabs, with the film still strained.", "shortest_distance_across_A": "The shortest distance between an atom of the substrate and one of the film.", "interface_dipole_eV": "How far joining raises the film's levels against the substrate's, from where a common vacuum level puts them.", "standard_errors": "Rough allowances for tied endings, a field in a slab, charge in r²SCAN's bands or a semimetal's gap on the k-mesh. They aren't statistical, and leave out the method's own error."}, "search": ["the learned potential PET-MAD, with D3's dispersion, relaxed 32 placings of 2 pairs of endings, and has a work of separation of 0.79 J/m² for this one", "MoTe₂ ends, before relaxing and in one cell of its face, in Te, Mo at 1.8 Å", "SiC(111)B is made neutral by a partly filled outer plane, and ends, before relaxing and in 4 cells of its face, in Si, C₄ at 1.9 Å, Si₄ at 2.5 Å"], "other_endings": ["in the same DFT with SiC ending in C₃, Si₄ at 0.6 Å, C₄ at 2.5 Å, which ranks 0.18 J/m² behind: valence offset −1.07 eV, conduction offset −0.05 eV, dipole +1.44 eV and work of separation 0.71 J/m², with a bare ionisation energy of 7.65 eV for SiC and C–Te nearest across (its joined cell's furthest atom, of Si, moved 0.17 Å; less sure, for a field in a slab and states deep in a bare slab's gap)"], "bonding": "shortest distance across 2.64 Å (Si–Te, the film's atom first); contacts within 1.17 times their covalent radii and 0.7 Å of both atoms' shortest: Si–Te 3.1 per nm² at 2.64 Å", "structure": {"cell_A": [[0.0, 6.142, 0.0], [-5.319, -3.071, 0.0], [0.0, 0.0, 64.0]], "symbols": "Te Mo Te Te Mo Te Te Mo Te Te Mo Te Te Mo Te Te Mo Te Te Mo Te Te Mo Te Te Mo Te Te Mo Te Te Mo Te Te Mo Te Si Si Si C C C C Si Si Si Si C C C C Si Si Si Si C C C C Si Si Si Si C C C C Si Si Si Si C C C C Si Si Si Si C C C C Si Si Si Si C C C C Si Si Si Si C C C C Si Si Si Si C C C C Si", "substrate_atoms": 36, "positions_from_the_learned_potential_A": [[-1.78, 1.02, 7.76], [-3.55, 2.05, 9.55], [-1.78, 1.02, 11.34], [-3.55, 2.05, 14.82], [-1.77, 1.02, 16.61], [-3.55, 2.05, 18.41], [-1.77, 1.02, 21.94], [-3.55, 2.05, 23.73], [-1.77, 1.02, 25.53], [-3.54, 2.06, 28.9], [-1.78, 1.28, 30.78], [-3.54, 2.06, 32.68], [-3.55, -2.05, 7.76], [-0.01, 2.05, 9.55], [-3.55, -2.05, 11.34], [0.0, 2.05, 14.82], [-3.55, -2.05, 16.61], [0.0, 2.05, 18.41], [-3.55, -2.05, 21.94], [0.0, 2.05, 23.73], [-3.55, -2.05, 25.53], [-5.32, -1.01, 28.9], [-3.75, -2.17, 30.78], [-5.31, -1.01, 32.65], [-0.0, 4.09, 7.76], [-1.78, -1.02, 9.55], [-0.01, 4.09, 11.34], [-1.77, 5.12, 14.82], [0.0, 4.09, 16.61], [-1.77, 5.12, 18.41], [0.0, 4.09, 21.94], [-1.77, 5.12, 23.73], [0.0, 4.09, 25.53], [-1.77, -1.01, 29.15], [-5.1, 0.92, 30.78], [-1.77, -1.01, 32.23], [-0.86, 3.56, 56.24], [-0.86, 0.57, 56.24], [-3.59, -1.0, 56.24], [-4.44, -2.51, 55.96], [-4.44, 0.51, 55.95], [-1.74, 2.07, 55.95], [-1.77, -1.0, 56.0], [-4.42, 0.54, 54.07], [-4.42, -2.54, 54.07], [-1.77, -1.0, 53.99], [-1.77, 2.07, 54.07], [-2.66, 3.6, 53.44], [-2.66, 0.54, 53.43], [-5.31, -1.0, 53.42], [-5.31, 2.07, 53.44], [-2.65, 0.54, 51.54], [-2.65, 3.61, 51.54], [-5.31, 2.07, 51.54], [-5.31, -1.0, 51.54], [-0.88, 3.61, 50.91], [-0.88, 0.54, 50.91], [-3.54, -1.0, 50.91], [-3.54, 2.07, 50.91], [-0.88, 0.54, 49.02], [-0.88, 3.61, 49.02], [-3.54, 2.07, 49.02], [-3.54, -1.0, 49.02], [-4.43, 0.54, 48.39], [-4.43, -2.53, 48.39], [-1.77, -1.0, 48.39], [-1.77, 2.07, 48.39], [-4.43, -2.53, 46.51], [-4.43, 0.54, 46.51], [-1.77, 2.07, 46.51], [-1.77, -1.0, 46.51], [-2.65, 0.54, 45.88], [-2.65, 3.61, 45.88], [-5.31, 2.07, 45.88], [-5.31, -1.0, 45.88], [-2.65, 3.61, 43.99], [-2.65, 0.54, 43.99], [-5.31, -1.0, 43.99], [-5.31, 2.07, 43.99], [-0.88, 0.54, 43.36], [-0.88, 3.61, 43.36], [-3.54, 2.07, 43.36], [-3.54, -1.0, 43.36], [-0.88, 3.61, 41.48], [-0.88, 0.54, 41.48], [-3.54, -1.0, 41.48], [-3.54, 2.07, 41.48], [-4.43, -2.53, 40.85], [-4.43, 0.54, 40.85], [-1.77, 2.07, 40.85], [-1.77, -1.0, 40.85], [-4.43, 0.52, 38.95], [-4.43, -2.52, 38.95], [-1.76, -1.0, 38.99], [-1.75, 2.07, 38.95], [-2.65, 3.62, 38.39], [-2.65, 0.53, 38.39], [-5.31, -1.0, 38.21], [-0.0, 5.14, 38.39], [-2.69, 0.6, 36.52], [-2.69, 3.54, 36.52], [-5.24, 2.07, 36.52], [-5.31, -1.0, 36.16], [-0.94, 3.71, 35.79], [-0.94, 0.44, 35.79], [-3.42, -1.0, 35.79], [-3.54, 2.07, 35.97], [-1.76, -1.0, 34.83]], "relaxed_positions_A": [[-1.78, 1.02, 7.76], [-3.55, 2.05, 9.55], [-1.78, 1.02, 11.34], [-3.55, 2.05, 14.82], [-1.77, 1.02, 16.61], [-3.55, 2.05, 18.41], [-1.77, 1.02, 21.94], [-3.55, 2.05, 23.73], [-1.77, 1.02, 25.53], [-3.54, 2.06, 28.87], [-1.79, 1.24, 30.75], [-3.54, 2.06, 32.67], [-3.55, -2.05, 7.76], [-0.01, 2.05, 9.55], [-3.55, -2.05, 11.34], [0.0, 2.05, 14.82], [-3.55, -2.05, 16.61], [0.0, 2.05, 18.41], [-3.55, -2.05, 21.94], [0.0, 2.05, 23.73], [-3.55, -2.05, 25.53], [-5.31, -1.01, 28.9], [-3.71, -2.16, 30.75], [-5.31, -1.01, 32.62], [-0.0, 4.09, 7.76], [-1.78, -1.02, 9.55], [-0.01, 4.09, 11.34], [-1.77, 5.12, 14.82], [0.0, 4.09, 16.61], [-1.77, 5.12, 18.41], [0.0, 4.09, 21.94], [-1.77, 5.12, 23.73], [0.0, 4.09, 25.53], [-1.77, -1.01, 29.1], [-5.13, 0.95, 30.75], [-1.77, -1.01, 32.29], [-0.86, 3.56, 56.3], [-0.86, 0.57, 56.3], [-3.59, -1.01, 56.3], [-4.44, -2.52, 56.02], [-4.44, 0.51, 56.01], [-1.74, 2.06, 56.01], [-1.77, -1.01, 56.06], [-4.42, 0.54, 54.13], [-4.42, -2.55, 54.13], [-1.77, -1.0, 54.05], [-1.77, 2.07, 54.13], [-2.66, 3.6, 53.5], [-2.66, 0.54, 53.5], [-5.31, -1.0, 53.48], [-5.31, 2.07, 53.5], [-2.65, 0.53, 51.6], [-2.65, 3.6, 51.6], [-5.31, 2.07, 51.6], [-5.31, -1.0, 51.6], [-0.88, 3.6, 50.97], [-0.88, 0.53, 50.97], [-3.54, -1.0, 50.97], [-3.54, 2.07, 50.97], [-0.88, 0.53, 49.08], [-0.88, 3.6, 49.08], [-3.54, 2.07, 49.08], [-3.54, -1.0, 49.08], [-4.42, 0.53, 48.45], [-4.42, -2.54, 48.45], [-1.77, -1.0, 48.45], [-1.77, 2.07, 48.45], [-4.42, -2.54, 46.57], [-4.42, 0.53, 46.57], [-1.77, 2.07, 46.57], [-1.77, -1.0, 46.57], [-2.65, 0.53, 45.94], [-2.65, 3.6, 45.94], [-5.31, 2.07, 45.94], [-5.31, -1.0, 45.94], [-2.65, 3.6, 44.05], [-2.65, 0.53, 44.05], [-5.31, -1.0, 44.05], [-5.31, 2.07, 44.05], [-0.88, 0.53, 43.42], [-0.88, 3.6, 43.42], [-3.54, 2.07, 43.42], [-3.54, -1.0, 43.42], [-0.88, 3.6, 41.54], [-0.88, 0.53, 41.54], [-3.54, -1.0, 41.54], [-3.54, 2.07, 41.54], [-4.42, -2.54, 40.91], [-4.42, 0.53, 40.91], [-1.77, 2.07, 40.91], [-1.77, -1.0, 40.91], [-4.43, 0.52, 39.01], [-4.43, -2.52, 39.01], [-1.76, -1.0, 39.04], [-1.75, 2.07, 39.01], [-2.65, 3.61, 38.44], [-2.65, 0.53, 38.44], [-5.31, -1.0, 38.27], [0.0, 5.14, 38.44], [-2.69, 0.6, 36.58], [-2.69, 3.54, 36.58], [-5.23, 2.07, 36.58], [-5.31, -1.0, 36.24], [-0.93, 3.7, 35.84], [-0.94, 0.44, 35.84], [-3.43, -1.0, 35.84], [-3.54, 2.07, 35.98], [-1.77, -1.0, 34.93]], "largest_force_eV_per_A": 0.039}, "notes_on_the_results": {"warnings": ["The slab of SiC carries a field, by which its levels are put 0.63 eV higher at the interface than in its middle. The values are less sure for that.", "Alone, the slab of SiC has states deep in its gap, as a face that isn't fully reconstructed does. Its bare levels, the dipole and the work may therefore be far from a real surface's, and so may the line-up where the crystals hardly bond.", "The joined cell has rearranged, moving an atom of Si in SiC by 2.0 Å, and another search could end elsewhere.", "Alone, the slab of SiC has rearranged, moving an atom of Si by 2.0 Å. Its bare levels are that slab's, and the work is measured against it."]}, "run_times": ["structure search with the learned potential PET-MAD and D3 (108 atoms): 240 s on 16 vCPUs (Intel Xeon).", "r²SCAN+rVV10 potentials and edges of a bulk crystal in our DFT code, 2 runs (2 to 6 atoms): 4 to 6 s each on 16 vCPUs (AMD EPYC, Intel Xeon).", "HSE06 band edges of a bulk crystal in our DFT code, 2 runs (2 to 6 atoms): 8 to 31 s each on 16 vCPUs (Intel Xeon).", "r²SCAN+rVV10 relaxation of a slab in our DFT code, 5 runs (36 to 108 atoms): 44 to 751 s each on 16 vCPUs (AMD EPYC, Intel Xeon).", "r²SCAN+rVV10 single point of a slab in our DFT code, 5 runs (36 to 108 atoms): 20 to 138 s each on 16 vCPUs (AMD EPYC)."]}